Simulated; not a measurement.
{"reaction": "TiHBr3 + AlH3 → TiH2Br2 + AlH2Br", "what": "Exchange of ligands in the gas: Br on Ti changes places with H on the Al of AlH3.", "about": "One reaction of two uncharged molecules in the gas. The first is a precursor for atomic layer or chemical vapour deposition, a fragment of one or the product of its earlier exchanges, and the other a co-reactant, etchant, by-product or radical that it may meet. Such reactions run where doses overlap, and are only analogues of those on a surface. The reaction was listed by rule, so the same pair may react faster in another way, and its molecules may never have been made. Each is taken as a monomer, though some, such as BH3 and many of Al's, dimerise. Formulas show which atoms are joined, and no multiple bonds.", "method": {"program": "PySCF 2.15.1, in Gaussian basis sets with density fitting. Elements beyond Kr have scalar-relativistic core potentials, and lighter ones no relativity.", "search": "The learned potential OrbMol-v2 searched each molecule's shapes, conformers and spins. It sought the path from random guesses with the bonds half made, and by drawing the free molecules together, and followed each saddle down on both sides. Isomers of one complex are taken to interconvert freely.", "structures": "The lowest few forms of each molecule and the lowest path's saddles were relaxed in ωB97X-D3(BJ), in def2-TZVP with def2-SVP on C and H. So were that path's intermediates, and the reactants' complex and the deepest one where the potential binds them by over 34 kJ/mol, in one whole spin. That functional also gave the harmonic vibrations (by finite differences), the dipoles, the Mayer bond orders and the Hirshfeld charges, whose free atoms are spherical, spin-restricted Hartree–Fock ones.", "energies": "Single points on those structures in def2-TZVPD, with no counterpoise correction. ωB97M-V is the main method, and each molecule has the spin that is lowest in it. Open shells are unrestricted, and so is a singlet saddle, pair's complex or molecule with a partly filled d shell, where ωB97X-D3(BJ) finds that lower. Those states were tested for stability only in that functional, from which the others start. The d⁰ molecules of Cr, Ru and Os were tested too, unless a doubt says otherwise, but are taken as open shells only where all four functionals prefer that by 8 kJ/mol or more, since exact exchange favours it. Other singlet molecules are restricted and untested. r²SCAN has no exact exchange, and usually puts barriers too low. Spin–orbit coupling is left out, but for the levels of free O, OH and halogen atoms, which are from separate first-order PBE0 runs in our DFT code.", "CCSD(T)": "On restricted Hartree–Fock orbitals with a frozen core, in def2-TZVPP, plus MP2's change on going to def2-QZVPP. It isn't extrapolated to a complete basis. Transition metals' outer s and p shells, and the d shells of Ga to Br and In to I, are correlated in these valence bases with no counterpoise correction, which overbinds their saddles and complexes (by up to 26 kJ/mol, or 39%, in a few tests in MP2).", "thermal_terms": "Ideal gases at 1 bar, of rigid rotors with unscaled harmonic vibrations, each in one conformer. The entropy of modes under about 100 cm⁻¹ is damped by Grimme's formula. All the methods share these terms.", "rates": "Transition-state theory from the free reactants over each saddle, with Eckart's tunnelling. That is in series with their meeting, as hard spheres 5 Å across, and with the products' parting, by detailed balance with such a meeting (or for a single product, with its falling apart at kT/h). They're forward rates, in the limit of high pressure, with any complex in a steady state. An error of 10 kJ/mol changes one eightfold at 300 °C. The shared entropies' error can be tenfold too, and isn't in the spread."}, "known_errors": ["Against measurements on small molecules, ωB97M-V missed three of our five marks. Its reaction enthalpies are off by 7 kJ/mol on average (8%) in 27 cases with no transition metal, which passed, and by 20 (24%) in 14 with one, which missed. Its 16 rates of abstraction are off threefold on average, which passed. Its 12 other rates are off twentyfold, and their changes between like cases by 106%, which missed. The worst are its only two of transition metals: Ti(NMe2)4 with NH3 is ten million times too slow, for no known reason, and Fe(CO)4 with H2, which changes spin, 20,000 times too fast. Its 20 activation energies are off by 7 kJ/mol (42%), which missed. In that order CCSD(T), which lacks that Ti case, is off by 6%, 16%, elevenfold, eightfold and 21%. Four more cases have no calculated rate. Nearly all the rates are of silanes and germanes, and none is of Mo, W, Ru, Rh or Ir, nor of an exchange between centres, a silylation, an addition to an oxo or a transfer of O.", "In 47 random cases with a rate, most of them small, a separate search from other random starts gave one over ten times higher in 1 (2%), by 300,000 times, and over ten times lower in 2.", "DFT refines only the potential's lowest saddle for a stage, unless that fails. "], "molecules": {"TiHBr3": {"spin": "singlet", "reacting_bonds": ["Ti–Br 2.30 Å, order 1.20"], "dipole_D": 0.13, "symmetry_number": 3}, "AlH3": {"spin": "singlet", "reacting_bonds": ["Al–H 1.59 Å, order 0.95"], "charges_e": ["Al +0.49"], "dipole_D": 0.0, "symmetry_number": 6}, "TiH2Br2": {"spin": "singlet", "reacting_bonds": ["Ti–H 1.67 Å, order 0.97"], "dipole_D": 0.24, "symmetry_number": 2}, "AlH2Br": {"spin": "singlet", "reacting_bonds": ["Al–Br 2.25 Å, order 1.18"], "charges_e": ["Al +0.49"], "dipole_D": 1.27, "symmetry_number": 2}}, "reaction_enthalpy_at_298_K_kJ_mol": {"ωB97M-V": 26.7, "PW6B95-D3(BJ)": 38.5, "PBE0-D3(BJ)": 38.3, "r²SCAN-D4": 44.6, "CCSD(T)": 44.4, "range": "17.9 kJ/mol, 46% of their mean size", "signs": "agree"}, "of_which_zero_point_kJ_mol": 0.7, "reaction_entropy_at_298_K_J_mol_K": 22.8, "ωB97M-V_reaction_free_energy_at_1_bar_kJ_mol": {"100 °C": 17.7, "200 °C": 14.7, "300 °C": 11.5, "400 °C": 8.2}, "paths": [{"whole_spin": "singlet", "tries": 64, "path": "The lowest found. A lower one may exist.", "stages": [{"no_barrier": "On the potential the free reactants can fall together into the products' complex with no barrier. ωB97X-D3(BJ) single points at 16 places on that approach, from +0 to -138 kJ/mol over those molecules in their lowest spins, show none over 4 kJ/mol, though one between two of them wouldn't show, and that functional and basis tend to bind more than ωB97M-V does."}], "lowest_complexes_found": [{"what": "the reactants' complex", "enthalpy_over_the_free_reactants_at_298_K_kJ_mol": {"ωB97M-V": -116.1, "PW6B95-D3(BJ)": -143.0, "PBE0-D3(BJ)": -142.9, "r²SCAN-D4": -142.3, "range": "26.9 kJ/mol, 20% of their mean size", "signs": "agree"}, "entropy_at_298_K_J_mol_K": -165.6, "parting": ["Ti–Br 2.33 Å, order 1.21", "Al–H 1.66 Å, order 0.58"], "forming": ["Ti–H 1.91 Å, order 0.38", "Al–Br 3.95 Å, order 0.00"], "other_bonds_between_the_two": ["Ti–Al 2.47 Å, order 0.66", "Ti–H 1.91 Å, order 0.38", "H–Al 1.66 Å, order 0.58"], "charge_on_the_first_reactants_atoms_e": -0.19}, {"what": "the products' complex", "enthalpy_over_the_free_reactants_at_298_K_kJ_mol": {"ωB97M-V": -113.5, "PW6B95-D3(BJ)": -116.2, "PBE0-D3(BJ)": -123.8, "r²SCAN-D4": -116.6, "range": "10.3 kJ/mol, 9% of their mean size", "signs": "agree"}, "entropy_at_298_K_J_mol_K": -139.9, "parting": ["Ti–Br 4.05 Å, order 0.03", "Al–H 1.74 Å, order 0.44"], "forming": ["Ti–H 1.79 Å, order 0.50", "Al–Br 2.25 Å, order 1.17"], "other_bonds_between_the_two": ["Ti–Al 2.70 Å, order 0.47", "Ti–H 1.81 Å, order 0.48"], "charge_on_the_first_reactants_atoms_e": -0.1}]}], "rates": {"no_saddle": "The methods enter only by the reaction's free energy, so their agreement says nothing of the rate's error.", "°C": [100, 200, 300, 400], "log10_rate_constant_cm3_per_molecule_and_s": {"ωB97M-V": [-12.1, -11.2, -10.6, -10.1], "PW6B95-D3(BJ)": [-13.7, -12.5, -11.6, -11.0], "PBE0-D3(BJ)": [-13.7, -12.4, -11.6, -11.0], "r²SCAN-D4": [-14.6, -13.1, -12.2, -11.5], "CCSD(T)": [-14.5, -13.1, -12.1, -11.5], "range": [2.5, 1.9, 1.6, 1.4]}, "ωB97M-V_log10_chance_per_collision": [-2.7, -1.8, -1.3, -0.9], "ωB97M-V_limited_at_300_°C_by": "the products' parting, so this is only a ceiling, and the need to line up can make the real rate far lower"}, "doubts": ["Some of these results are doubtful; see the notes after them."], "notes_on_the_results": {"doubts": ["At 100 °C and 1 bar a complex's free energy in ωB97M-V is 61 kJ/mol under both the free reactants' and the products'. So once collisions have cooled it the pair can be held there, and the products may come far more slowly than this rate, which counts only free reactants."]}, "run_times": ["search over shapes, conformers and spins, with the learned potential OrbMol-v2, 4 runs (4 to 5 atoms): 13 to 19 s each on 4 vCPUs (AMD EPYC, Intel Xeon).", "ωB97X-D3(BJ) relaxations and vibrations, and single points in four functionals, in PySCF, 2 runs (5 atoms): 139 to 195 s each on 8 vCPUs (AMD EPYC, Intel Xeon).", "ωB97X-D3(BJ) relaxations and vibrations, and single points in four functionals, in PySCF, 2 runs (4 atoms): 15 to 61 s each on 4 vCPUs (AMD EPYC).", "search for a reaction's path, with the learned potential OrbMol-v2 (9 atoms): 112 s on 16 vCPUs (AMD EPYC).", "ωB97X-D3(BJ) single points along a path, in PySCF (9 atoms): 250 s on 8 vCPUs (AMD EPYC).", "ωB97X-D3(BJ) relaxation of a complex, its vibrations, and single points in four functionals, in PySCF, 2 runs (9 atoms): 978 to 1,510 s each on 8 vCPUs (AMD EPYC, Intel Xeon).", "CCSD(T) in a triple-zeta basis, and MP2 in that and a quadruple-zeta one, in PySCF (5 atoms): 428 s on 16 vCPUs (AMD EPYC).", "CCSD(T) in a triple-zeta basis, and MP2 in that and a quadruple-zeta one, in PySCF, 2 runs (4 atoms): 7 to 25 s each on 4 vCPUs (AMD EPYC).", "CCSD(T) in a triple-zeta basis, and MP2 in that and a quadruple-zeta one, in PySCF (5 atoms): 159 s on 8 vCPUs (AMD EPYC)."]}